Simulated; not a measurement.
{"formula": "Ba2Sr3As4", "space_group": "P2_1/c", "property": "band gap", "method": {"name": "HSE06, without phonons or spin–orbit coupling, but for the values that name the coupling", "program": "dft", "known_error": "In our tests on 150 semiconductors to which it gave 1 to 4 eV, HSE06 missed the measured gap by 0.3 eV on average, and was up to about 1 eV too narrow in ionic ones."}, "notes": ["HSE06's band edges were sought on its k-mesh, at points where the ground state's bands lie at or near their edges, and where its own levels pointed to a narrower gap. So a place that symmetry doesn't fix is usually taken from those bands, and is only rough.", "Coordinates of k are in the reciprocal axes of the conventional cell."], "structure": {"cell": {"a": 8.911, "b": 8.352, "c": 8.284, "beta": 114.13}, "sites": [["Ba", "4e", 0.3058, 0.1785, 0.4529], ["Sr", "2a", 0, 0, 0], ["Sr", "4e", 0.2854, 0.6516, 0.288], ["As", "4e", 0.003, 0.1085, 0.6097], ["As", "4e", 0.3954, 0.5349, 0.6785]], "relaxed_in": "r²SCAN+rVV10", "starting_structure": "a guess, made by putting other elements into another crystal's structure, and relaxing or resizing it with learned potentials"}, "values": {"band_gap_eV": 1.29, "gap_type": "indirect", "valence_top_at": "near k = (0, 0, 0.38)", "conduction_bottom_at": "near k = (0, 0.44, 0)", "least_direct_gap_eV": 1.43, "least_direct_gap_at": "near k = (0, 0, 0.38)", "band_gap_with_spin_orbit_eV": 1.27}, "ground_state": {"method": "r²SCAN+rVV10", "program": "dft", "energy_above_hull_meV_per_atom": 0, "band_gap_eV": 0.93, "magnetic_order": "none"}, "notes_on_the_results": {"notes": ["The gap with spin–orbit coupling is HSE06's, less the 0.02 eV that the coupling takes from the gap in r²SCAN on this structure."]}, "run_times": {"this_property": ["HSE06 single point with band energies (18 atoms, 36 k-points, bands at 8 k-points): 7.3 min on 32 vCPUs (AMD EPYC).", "r²SCAN single point (18 atoms, 16 k-points): 13 s on 4 vCPUs (Intel Xeon).", "r²SCAN single point (18 atoms, 72 k-points): 20 s on 16 vCPUs (Intel Xeon).", "r²SCAN single point with band energies, 4 runs (18 atoms, 16 k-points): from 10 s (bands at 20 k-points) to 20 s (bands at 55 k-points) on 16 vCPUs (Intel Xeon), summing to 61 s.", "r²SCAN single point with band energies, 2 runs (18 atoms, 16 k-points): 24 s (bands at 5 k-points) and 25 s (bands at 10 k-points) on 4 vCPUs (Intel Xeon).", "r²SCAN+SOC single point with band energies (18 atoms, 16 k-points, with a search for the band edges): 24 min on 16 vCPUs (AMD EPYC).", "Together these used 11 vCPU-hours.", "Of these, the runs added for a study of the band edges with spin–orbit coupling used 6.8 vCPU-hours."]}}